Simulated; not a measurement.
{"material": "amorphous Si₆₁Al₃₉ oxynitride with 28% N", "family": "silicate, aluminate and oxynitride glasses", "design": {"Al": 39, "Mg": 0, "Sr": 0, "La": 0, "Y": 0, "Sc": 0, "Ta": 0, "Ti": 0, "nitrogen": 28}, "nominal_atomic_percent": {"Si": 23.61, "Al": 15.1, "O": 44.13, "N": 17.16}, "method": "One small cell of this glass, which a learned potential quenched from the melt. r²SCAN in the DFT code relaxed the atoms without spin, in a cell whose volume the potential had set, and HSE06 was run on the result. A gap lies between a cell's highest filled and lowest empty levels at Γ, so tail and defect states count. The formation energy is from the elements' crystals and O₂ and N₂ molecules, with no correction. The quench is many orders of magnitude faster than any real melt's, and the glass has no hydrogen or pores, so a deposited film may be denser or lighter. This composition may crystallise, unmix or lose nitrogen when it is really melted.", "check_against_measurements": "None of these values has been checked against measurements.", "atoms_in_the_cell": {"Al": 12, "N": 14, "O": 37, "Si": 20}, "shows_crystalline_order": false, "formation_energy_ev_per_atom": -2.381, "r2scan_gap_ev": 3.805, "hse06_gap_ev": 4.748, "relaxation": {"converged": true, "steps": 5, "energy_change_ev": -0.094, "largest_force_left_ev_per_angstrom": 0.02}, "structure_from_the_learned_potential": {"cubic_cell_side_angstrom": 10.111, "positions_angstrom": {"Al": [[4.443, 3.156, 9.674], [6.748, 1.59, 5.533], [5.323, 8.028, 8.901], [5.922, 8.846, 6.356], [8.542, 8.321, 1.905], [6.623, 8.052, 3.536], [6.673, 5.219, 8.38], [2.209, 9.568, 3.676], [2.603, 2.387, 6.699], [5.191, 0.584, 3.386], [8.111, 9.709, 8.893], [1.397, 7.045, 1.833]], "N": [[6.076, 6.489, 9.56], [4.138, 8.543, 0.111], [1.985, 8.761, 8.007], [8.567, 1.31, 5.174], [1.765, 5.438, 2.674], [5.564, 5.342, 6.907], [8.542, 5.267, 7.776], [3.321, 4.486, 0.326], [8.028, 9.172, 3.468], [4.475, 6.347, 1.932], [3.52, 3.733, 5.592], [3.375, 3.402, 8.128], [7.271, 6.93, 2.089], [8.918, 1.436, 2.244]], "O": [[4.076, 1.688, 0.405], [2.64, 8.227, 2.542], [6.767, 4.642, 1.445], [0.892, 4.59, 8.969], [5.497, 2.247, 4.337], [2.716, 9.052, 5.235], [1.552, 2.035, 1.451], [0.092, 9.67, 6.35], [8.732, 3.183, 9.233], [0.648, 0.429, 3.52], [3.016, 5.777, 7.787], [9.144, 4.909, 2.946], [9.078, 5.468, 0.408], [4.442, 8.52, 7.257], [7.215, 1.252, 9.764], [0.848, 2.09, 6.623], [0.04, 7.13, 6.648], [3.939, 3.744, 2.82], [3.365, 0.831, 6.858], [3.364, 0.635, 2.787], [5.88, 0.019, 5.163], [0.217, 5.078, 5.223], [0.678, 3.07, 3.608], [9.453, 8.641, 8.703], [2.046, 9.98, 0.418], [6.17, 3.553, 9.12], [10.067, 7.758, 2.24], [6.278, 1.005, 2.109], [5.157, 8.82, 2.826], [7.918, 5.906, 5.385], [8.036, 9.472, 0.652], [8.722, 1.036, 7.9], [6.696, 8.971, 8.01], [1.772, 7.263, 0.143], [6.047, 7.471, 5.16], [6.724, 2.261, 7.124], [5.704, 4.906, 4.306]], "Si": [[3.979, 4.651, 6.971], [4.124, 8.018, 1.772], [9.669, 1.104, 6.517], [2.845, 1.066, 1.187], [7.424, 2.417, 8.594], [8.19, 5.423, 1.785], [7.593, 0.895, 1.253], [9.281, 5.803, 6.294], [2.456, 8.617, 9.682], [3.292, 4.982, 1.956], [0.423, 1.885, 2.571], [3.053, 9.37, 6.798], [6.307, 5.823, 5.483], [0.51, 4.696, 3.642], [9.394, 4.666, 9.116], [8.9, 0.428, 3.759], [0.348, 8.495, 7.474], [2.5, 4.718, 8.98], [5.983, 6.09, 1.093], [4.614, 3.665, 4.291]]}}, "structure_relaxed_by_dft": {"cubic_cell_side_angstrom": 10.111, "positions_angstrom": {"Al": [[4.453, 3.156, 9.661], [6.761, 1.605, 5.531], [5.305, 8.02, 8.903], [5.9, 8.855, 6.34], [8.556, 8.329, 1.888], [6.647, 8.032, 3.522], [6.687, 5.231, 8.388], [2.194, 9.553, 3.664], [2.614, 2.391, 6.721], [5.192, 0.58, 3.371], [8.108, 9.711, 8.873], [1.37, 7.027, 1.825]], "N": [[6.073, 6.491, 9.571], [4.118, 8.536, 0.114], [1.972, 8.776, 8.02], [8.577, 1.308, 5.176], [1.747, 5.422, 2.655], [5.568, 5.364, 6.92], [8.559, 5.262, 7.788], [3.347, 4.495, 0.332], [8.037, 9.172, 3.451], [4.483, 6.343, 1.943], [3.547, 3.743, 5.604], [3.384, 3.414, 8.134], [7.289, 6.934, 2.07], [8.917, 1.425, 2.225]], "O": [[4.041, 1.677, 0.363], [2.633, 8.215, 2.53], [6.77, 4.649, 1.446], [0.903, 4.594, 8.989], [5.496, 2.249, 4.327], [2.682, 9.052, 5.233], [1.564, 2.051, 1.456], [0.091, 9.679, 6.372], [8.751, 3.176, 9.263], [0.632, 0.428, 3.524], [3.019, 5.785, 7.803], [9.128, 4.916, 2.968], [9.081, 5.459, 0.423], [4.422, 8.509, 7.235], [7.188, 1.244, 9.747], [0.853, 2.097, 6.631], [0.052, 7.132, 6.64], [3.946, 3.75, 2.833], [3.37, 0.825, 6.849], [3.362, 0.618, 2.771], [5.893, 0.031, 5.152], [0.228, 5.062, 5.236], [0.658, 3.067, 3.609], [9.433, 8.617, 8.7], [2.003, 9.961, 0.441], [6.194, 3.562, 9.119], [10.072, 7.772, 2.267], [6.27, 1.018, 2.091], [5.177, 8.821, 2.814], [7.929, 5.938, 5.399], [8.023, 9.47, 0.636], [8.722, 1.05, 7.9], [6.69, 8.956, 7.981], [1.757, 7.254, 0.146], [6.046, 7.474, 5.145], [6.73, 2.289, 7.115], [5.733, 4.899, 4.319]], "Si": [[3.978, 4.665, 6.987], [4.118, 8.012, 1.78], [9.682, 1.114, 6.521], [2.827, 1.058, 1.163], [7.45, 2.417, 8.584], [8.192, 5.419, 1.793], [7.587, 0.885, 1.235], [9.292, 5.801, 6.307], [2.441, 8.61, 9.692], [3.288, 4.976, 1.964], [0.419, 1.881, 2.56], [3.03, 9.368, 6.797], [6.32, 5.828, 5.499], [0.501, 4.693, 3.651], [9.41, 4.66, 9.131], [8.895, 0.426, 3.758], [0.341, 8.491, 7.48], [2.51, 4.718, 8.99], [5.986, 6.089, 1.098], [4.628, 3.676, 4.298]]}}, "run_times": ["a learned potential's quench at 7 K/ps in LAMMPS, 4 melts to a run, 4 runs (398 to 400 atoms): 4,285 to 5,918 s each on 4 vCPUs (AMD EPYC).", "a learned potential's quench of 6 small cells in LAMMPS (80 atoms): 211 s on 4 vCPUs (AMD EPYC).", "r²SCAN relaxation, 6 runs (80 to 83 atoms): 22 to 47 s each on 16 vCPUs (Intel Xeon).", "r²SCAN single point, 6 runs (80 to 83 atoms): 5 to 13 s each on 16 vCPUs (AMD EPYC, Intel Xeon).", "HSE06 single point, 6 runs (80 to 83 atoms): 12 to 34 s each on 16 vCPUs (Intel Xeon)."]}